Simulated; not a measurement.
{"property": "nucleation of a metal on a surface: a small cluster, flat against heaped", "metal": "In", "atoms": 2, "substrate": "Ru(0001)", "series": ["In clusters on Ru(0001), by the number of atoms", "Clusters of 2 atoms on Ru(0001), by the metal", "Clusters of 2 In atoms, by the substrate"], "slab": "The slab was cut from the bulk crystal, and its lowest 32 atoms are held. Its cell has 64 atoms.", "method": "Plane-wave PAW DFT, with a dipole correction, a 3×3 k-mesh and 0.15 eV of Gaussian smearing, from which the energies are extrapolated to none. r²SCAN+rVV10 (cutoff 450 eV) chose the structures. RPBE (420 eV) and PBEsol (420 eV) relaxed those again wherever they give a value, with no wider search. Each of these has its own lattice constant, with r²SCAN+rVV10's c/a. In the DFT code each final energy had a search for lower electronic states with collinear spins, which doesn't try every magnetic order. There is no spin–orbit, zero-point or thermal term, and no vibrations were calculated. The free atom is in each method's lowest state, which needn't be the real atom's.", "search": "The learned potentials PET-MAD-S v1.6.0 and PET-OMat-S v1.0.0 (with D3) relaxed 200 random, grown and altered starts, and any that split or came within 4.3 Å of its periodic image was dropped. r²SCAN+rVV10 at 450 eV on a 2×2 k-mesh shifted off Γ began to relax 10 of their low structures, and went on with 4, of which 2 had the full settings. A potential also chose some of the relaxations' steps, but every structure here ends on DFT's own forces (at most 0.06 eV/Å, or 0.08 in the other relaxed methods).", "definitions": "A cluster is heaped if an atom sits on top of others, or stands over 1.2 Å above one and clearly further from the slab, so an upright one counts. Any other is called flat, and can be tilted, puckered or even three-dimensional. Either may be a saddle. One under which a bond of the slab has parted counts apart, as reacted. Reactions, alloying and defects weren't searched for. But for their difference, the energies are of the lower of flat and heaped, and a positive binding is a gain.", "known_errors": "This method missed our own marks against measurements. In r²SCAN+rVV10, dimers' binding on metals had a median error of 47% (0.09 eV; always guessing the measured median gives 34%), too strong in 6 of 14, with the right sign in 10 of 11 changes over 0.1 eV. Lone atoms' binding, nearly all on metals, had a median error of 26% (0.53 eV; always guessing the measured median gives 15%), too strong in 21 of 26, with the right sign in 48 of 62 changes over 0.1 eV. Whether the flat cluster of six is the lower gave the observed wetting in 50 of 59 pairs, and wrongly said 'wets' in 9 and 'does not wet' in 0, while guessing that metals alone are wetted gets 50. No nitride, silica or passivated face was among these. A search of twice the effort from another seed, on 25 random pairs of this sort, ended over 0.1 eV lower for 8 of 129 structures and as much higher for 1 (by at most 1.2 eV, or 11% of that one's binding against free atoms). It found 6 forms that the first hadn't, and missed 3. With a denser mesh (and a metal one layer thicker) or a wider sheet, the binding per atom of 12 clusters of four against free atoms moved by at most 0.09 eV (2%). Heaped less flat moved by at most 0.11 eV (10% of its mean size), but for one case whose new search missed the lowest heap, by 2.0 eV.", "doubts": ["Some of these results are doubtful; see the notes after them."], "energies_eV": {"binding per atom, against lone adatoms": {"r²SCAN+rVV10": 0.03, "RPBE": 0.01, "PBEsol": 0.03}, "binding of the last atom, against a lone adatom": {"r²SCAN+rVV10": 0.05, "RPBE": 0.02, "PBEsol": 0.07}, "binding per atom, against free atoms": {"r²SCAN+rVV10": 3.55, "RPBE": 2.71, "PBEsol": 3.55}}, "agreement_on_the_sign": {"binding per atom, against lone adatoms": "too close to tell, as a value is within 0.04 eV of zero"}, "forms_not_found": {"heaped": "Of the heaped structures that r²SCAN+rVV10 followed, 4 became flat."}, "structures_in_r²SCAN+rVV10": {"surface_cell_ang": [[10.79, 0.0], [5.39, 9.34]], "flat": {"shape": "a line", "raised_atoms": 0, "distances_between_neighbours_ang": [3.12], "each_atom's_nearest_in_the_slab_ang": ["Ru 2.79, Ru 2.80, Ru 2.80", "Ru 2.77, Ru 2.78, Ru 2.78"], "heights_over_the_clean_slab's_highest_atom_but_H_ang": [2.32, 2.27], "largest_move_of_a_slab_atom_but_H_ang": 0.05, "bader_charge_e": 0.62, "atoms'_Hirshfeld_moments_muB": [0.0, 0.0], "moment_of_the_cell_muB": 0.0, "work_function_eV": 4.69, "binding_within_the_cluster_lifted_off_and_frozen_eV": 1.41, "binding_of_that_frozen_cluster_to_the_slab_eV": 5.69, "distance_to_its_periodic_image_ang": 8.2, "atoms_from_its_middle_ang": ["In 1.35 -0.77 0.02", "In -1.35 0.77 -0.02"], "nearest_slab_atoms_ang": ["Ru 0.00 -0.01 -2.31", "Ru -2.76 -0.02 -2.28", "Ru -1.36 2.40 -2.28", "Ru 2.70 0.02 -2.28", "Ru 1.33 -2.35 -2.28"]}}, "lone_adatom": {"binding_against_the_free_atom_eV": {"r²SCAN+rVV10": 3.52, "RPBE": 2.7, "PBEsol": 3.51}, "in_r²SCAN+rVV10": {"each_atom's_nearest_in_the_slab_ang": ["Ru 2.74, Ru 2.74, Ru 2.74"], "heights_over_the_clean_slab's_highest_atom_but_H_ang": [2.21], "largest_move_of_a_slab_atom_but_H_ang": 0.08, "bader_charge_e": 0.37, "atoms'_Hirshfeld_moments_muB": [0.0], "moment_of_the_cell_muB": 0.0, "work_function_eV": 4.76}}, "free_atom's_unpaired_electrons": {"r²SCAN+rVV10": 1.0, "RPBE": 1.0, "PBEsol": 1.0}, "clean_slab_in_r²SCAN+rVV10": {"work_function_eV": 5.15}, "notes_on_the_results": {"doubts": ["The program questioned the state or energy of the lone adatom in r²SCAN+rVV10 (unconfirmed_nonmagnetic_state) and the flat cluster in r²SCAN+rVV10 (unconfirmed_nonmagnetic_state)."]}, "run_times": ["search for a cluster's structures on the learned potential PET-MAD-S v1.6.0, 2 runs (65 to 66 atoms): 75 to 234 s each on 8 vCPUs (Intel Xeon).", "search for a cluster's structures on the learned potential PET-OMat-S v1.0.0, 2 runs (65 to 66 atoms): 48 to 268 s each on 8 vCPUs (AMD EPYC, Intel Xeon).", "r²SCAN+rVV10 points of a first look at a cluster (first steps chosen on PET-MAD-S v1.6.0, corrected to them), in the DFT code, 5 runs (65 to 66 atoms): 59 to 205 s each on 8 vCPUs (AMD EPYC, AMD EPYC 9755, Intel Xeon).", "r²SCAN+rVV10 points of a first look at a cluster (first steps chosen on PET-OMat-S v1.0.0, corrected to them), in the DFT code, 9 runs (65 to 66 atoms): 58 to 399 s each on 8 vCPUs (AMD EPYC, AMD EPYC 9755, Intel Xeon).", "r²SCAN+rVV10 points that relax a cluster (first steps chosen on PET-OMat-S v1.0.0, corrected to them), in the DFT code (66 atoms): 334 s on 8 vCPUs (AMD EPYC 9755).", "r²SCAN+rVV10 points that relax a cluster, with the search for lower states (first steps chosen on PET-OMat-S v1.0.0, corrected to them), in the DFT code, 2 runs (65 to 66 atoms): 875 to 1,556 s each on 16 vCPUs (AMD EPYC, Intel Xeon).", "r²SCAN+rVV10 points that relax a cluster, with the search for lower states (first steps chosen on PET-MAD-S v1.6.0, corrected to them), in the DFT code, 2 runs (65 to 66 atoms): 860 to 2,834 s each on 16 vCPUs (AMD EPYC, AMD EPYC 9755).", "RPBE points that relax a cluster, with the search for lower states (first steps chosen on PET-OMat-S v1.0.0, corrected to them), in the DFT code (66 atoms): 309 s on 16 vCPUs (AMD EPYC).", "PBEsol points that relax a cluster, with the search for lower states (first steps chosen on PET-OMat-S v1.0.0, corrected to them), in the DFT code (66 atoms): 206 s on 16 vCPUs (AMD EPYC).", "r²SCAN+rVV10 single points of a cluster lifted off its slab, with the search for lower states, in the DFT code (2 atoms): 91 s on 8 vCPUs (AMD EPYC).", "r²SCAN+rVV10 relaxation of a bulk metal in the DFT code (2 atoms): 12 s on 8 vCPUs (AMD EPYC).", "r²SCAN+rVV10 relaxation of a clean slab (64 atoms): 989 s on 16 vCPUs (AMD EPYC).", "test of whether clusters break a slab's bonds, on the learned potential PET-MAD-S v1.6.0 (68 atoms): 138 s on 4 vCPUs (AMD EPYC).", "test of whether clusters break a slab's bonds, on the learned potential PET-OMat-S v1.0.0 (68 atoms): 62 s on 4 vCPUs (AMD EPYC).", "RPBE relaxation of a bulk metal in the DFT code (2 atoms): 8 s on 8 vCPUs (AMD EPYC).", "RPBE relaxation of a clean slab, 2 runs (64 atoms): 16 to 204 s each on 16 vCPUs (AMD EPYC).", "RPBE points that relax a cluster, with the search for lower states (first steps chosen on PET-MAD-S v1.6.0, corrected to them), in the DFT code (65 atoms): 202 s on 16 vCPUs (AMD EPYC).", "PBEsol relaxation of a bulk metal in the DFT code (2 atoms): 8 s on 8 vCPUs (AMD EPYC).", "PBEsol relaxation of a clean slab, 2 runs (64 atoms): 16 to 181 s each on 16 vCPUs (AMD EPYC).", "PBEsol points that relax a cluster, with the search for lower states (first steps chosen on PET-MAD-S v1.6.0, corrected to them), in the DFT code (65 atoms): 211 s on 16 vCPUs (AMD EPYC).", "r²SCAN+rVV10 single point of a clean slab, with the search for lower states, in the DFT code (64 atoms): 909 s on 16 vCPUs (AMD EPYC).", "r²SCAN+rVV10 states of a free atom in the DFT code (1 atoms): 169 s on 8 vCPUs (AMD EPYC).", "RPBE single point of a clean slab, with the search for lower states, in the DFT code (64 atoms): 220 s on 16 vCPUs (AMD EPYC).", "RPBE states of a free atom in the DFT code (1 atoms): 86 s on 8 vCPUs (AMD EPYC).", "PBEsol single point of a clean slab, with the search for lower states, in the DFT code (64 atoms): 203 s on 16 vCPUs (AMD EPYC).", "PBEsol states of a free atom in the DFT code (1 atoms): 49 s on 8 vCPUs (AMD EPYC)."]}